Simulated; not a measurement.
{"formula": "Sc2SeO6", "space_group": "P321", "property": "band gap", "method": {"name": "HSE06, without phonons or spin–orbit coupling, but for the values that name the coupling", "program": "dft"}, "values": {"band_gap_eV": 4.24, "gap_type": "indirect", "valence_top_at": "M", "conduction_bottom_at": "Γ", "least_direct_gap_eV": 4.36, "least_direct_gap_at": "Γ", "band_gap_with_spin_orbit_eV": 4.24}, "structure": {"cell": {"a": 8.476, "c": 4.795}, "sites": [["Sc", "3e", 0.3742, 0, 0], ["Sc", "3f", 0.7096, 0, 0.5], ["Se", "1a", 0, 0, 0], ["Se", "2d", "1/3", "2/3", 0.4982], ["O", "6g", 0.0861, 0.201, 0.2087], ["O", "6g", 0.1336, 0.5844, 0.2846], ["O", "6g", 0.2268, 0.4654, 0.7129]], "relaxed_in": "r²SCAN", "starting_structure": "a guess, made by putting other elements into another crystal's structure, and relaxing or resizing it with learned potentials"}, "ground_state": {"method": "r²SCAN", "program": "dft", "energy_above_hull_meV_per_atom": 31, "band_gap_eV": 2.96, "magnetic_order": "none"}, "notes_on_the_results": {"notes": ["Spin–orbit coupling doesn't change the gap in r²SCAN on this structure, and so is taken not to change HSE06's."], "on_the_method": {"known_error": "In our tests on crystals other than halides to which it gave 4 to 6 eV, HSE06 missed 14 measured band gaps by 0.4 eV on average, nearly always too narrow, and 28 edges of absorption by as much, either way."}}, "run_times": {"this_property": ["HSE06 single point with band energies (27 atoms, 36 k-points, bands at 3 k-points): 63 s on 16 vCPUs (AMD EPYC).", "r²SCAN+SOC single point with band energies (27 atoms, 36 k-points, with a search for the band edges over many further k-points): 75 s on 16 vCPUs (AMD EPYC).", "Together these used 37 vCPU-minutes.", "Of these, the runs added for a study of the band edges with spin–orbit coupling (methods run: r²SCAN+SOC) used 20 vCPU-minutes.", "A calculation may also rest on runs that weren't added for it."]}}